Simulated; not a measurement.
{"material": "Fd-3m Mg₂GeO₄(110) on Amm2 BaTiO₃(010)", "family": "junctions of semiconductors and insulators", "design": {"substrate": "BaTiO3 Amm2", "film": "Mg2GeO4", "fit": 1}, "method": "One abrupt interface between two stoichiometric slabs in vacuum, at 0 K, with the film strained to the substrate. Indices are on the axes of each space group's standard setting. Each crystal was relaxed beforehand in r²SCAN+rVV10 in VASP. The learned potential PET-MAD ranked its faces and endings, and with D3 chose the arrangement, and but for magnetic metals and some other magnets set the film's thinning and inner displacements and each slab's far face, which DFT holds as they are. r²SCAN+rVV10 in our DFT code (PAW, 480 eV, dipole correction) relaxed up to 6 Å on each side of the interface, and the same atoms of each slab alone, for up to three pairs of endings. The values are those of the pair with the highest work of separation less the cost of its two cuts, which is the potential's less what the bare slabs gain in DFT. That pair's bare film is then compared, by its shape, with a table, made once beforehand, of the substrates that this library's calculations relaxed for the same cut of its face. Here the most like of them lies clearly above the lowest in a cell that tiles this one, of those with no more paired anions. So the film is also started from that lowest slab, strained to fit, and relaxed and run in the same way as the search's. It ends 0.19 J/m² lower, so the work of separation, the film's bare levels and the dipole are that film's. The field that carries the film's band edges to the interface in the joined cell is still fitted with the search's own film. Band edges are those of the unstrained bulk crystals in HSE06, plus any spin–orbit shift, lined up by the atoms' potentials in each slab's middle, and followed to the interface along any field there. The spin–orbit shifts of BaTiO₃ and Mg₂GeO₄ are from r²SCAN in VASP.", "check_against_measurements": {"summary": "The valence offsets were compared with published measurements on 103 pairs, whatever face was measured, and the conduction offsets on 40, many of them derived from measured gaps. They were 0.91 and 0.93 eV off (root mean square). Half of the valence offsets were within 0.38 eV, but 19 missed by over 1 eV, and the worst by 3.9 eV. Sorted afterwards, those with a face that is said to be made neutral by a partly filled plane, or with a warning of a field, did no better than predicting no change, and those with a gap of over 6 eV were about 1.2 eV off. The work and the dipole are unchecked. About a fifth of the library was added after this comparison: most of its magnets, ordered alloys and semimetals, every crystal of over 24 atoms, and those with Pr, Nd or a noble gas.", "properties": {"valence offset": {"bar": "missed, with a mean error in a change of 0.92 eV, against a bar of 0.35 and 1.76 for predicting no change", "least_change_taken_as_resolved": "0.95 eV"}, "conduction offset": {"bar": "missed, with a mean error in a change of 0.70 eV, against a bar of 0.35 and 1.42 for predicting no change", "least_change_taken_as_resolved": "0.95 eV"}}}, "known_limit": "Our DFT code often warns that a k-mesh, which is shifted off Γ, lacks the crystal's symmetry. For 107 bulk crystals with that warning, the HSE06 gaps were within 0.1 eV of VASP's. Its effect on the slabs is untested.", "warnings": ["Nothing tests how far the two crystals would react in time, or whether this interface could be grown. Other faces, endings or oxygen contents can give very different values."], "caution": "Some of these results are doubtful; see the notes after them.", "substrate": {"formula": "BaTiO3", "space_group": "Amm2", "lattice_lengths_A": [3.972, 5.668, 5.683], "face": "(010)", "cells_in_the_ending": 1, "outer_planes_before_relaxing": "O, BaTiO at 1.4 Å, O₂ at 2.8 Å (the cut goes through a plane of O₂, and leaves it partly filled, with O)", "on_the_relaxed_bare_face": "each element's outermost atom lies at a depth of 0.0 Å for O, 1.1 Å for Ba and 1.2 Å for Ti", "hse06_gap_eV": 3.52, "r2scan_rvv10_gap_without_spin_orbit_coupling_eV": 2.44, "spin_orbit_coupling_included": true, "bare_ionisation_energy_eV": 7.0, "bare_electron_affinity_eV": 3.48}, "film": {"formula": "Mg2GeO4", "space_group": "Fd-3m", "lattice_lengths_A": [8.221, 8.221, 8.221], "face": "(110)", "cells_in_the_ending": 1, "outer_planes_before_relaxing": "MgO₂, Mg₂Ge₂O₄ at 1.5 Å, Mg₂O₄ at 2.9 Å (the cut goes through a plane of Mg₂O₄, and leaves it partly filled, with MgO₂)", "on_the_relaxed_bare_face": "each element's outermost atom lies at a depth of 0.0 Å for Mg, 0.1 Å for O and 1.3 Å for Ge", "note": "The lattice lengths are the unstrained crystal's, and the bare levels the strained film's.", "hse06_gap_eV": 5.25, "r2scan_rvv10_gap_without_spin_orbit_coupling_eV": 4.12, "spin_orbit_coupling_included": true, "bare_ionisation_energy_eV": 7.98, "bare_electron_affinity_eV": 2.73}, "fit": "1 cell of Mg₂GeO₄(110) on 2 of BaTiO₃(010), with [1-10] along [001], in 45.1 Å² and 168 atoms; the film is strained by −2.2% and −3.4% in the plane and +2.0% along its normal", "values": {"valence_offset_eV": -0.41, "conduction_offset_eV": 1.32, "work_of_separation_J_per_m2": 2.96, "shortest_distance_across_A": 1.77, "interface_dipole_eV": 0.57, "alignment": "straddling (type I), with the lower conduction edge in BaTiO₃ and the higher valence edge in BaTiO₃"}, "standard_errors": {}, "definitions": {"valence_offset_eV": "The film's valence edge less the substrate's.", "conduction_offset_eV": "The film's conduction edge less the substrate's.", "work_of_separation_J_per_m2": "The energy to part the interface into two relaxed slabs, with the film still strained.", "shortest_distance_across_A": "The shortest distance between an atom of the substrate and one of the film.", "interface_dipole_eV": "How far joining raises the film's levels against the substrate's, from where a common vacuum level puts them."}, "search": ["the learned potential PET-MAD, with D3's dispersion, relaxed 32 placings of 2 pairs of endings, and has a work of separation of 3.23 J/m² for this one, against its own bare slabs", "BaTiO₃ ends, before relaxing and in one cell of its face, in O, BaTiO at 1.4 Å, O₂ at 2.8 Å (the cut goes through a plane of O₂, and leaves it partly filled, with O)", "Mg₂GeO₄ ends, before relaxing and in one cell of its face, in MgO₂, Mg₂Ge₂O₄ at 1.5 Å, Mg₂O₄ at 2.9 Å (the cut goes through a plane of Mg₂O₄, and leaves it partly filled, with MgO₂)"], "other_endings": [], "bonding": "shortest distance across 1.77 Å (Ge–O, the film's atom first); contacts within 1.17 times their covalent radii and 0.7 Å of both atoms' shortest: Ge–O 2.2 per nm² at 1.77 Å, O–Ti 4.4 per nm² at 1.93–2.04 Å, Mg–O 6.6 per nm² at 1.98–2.22 Å, O–Ba 4.4 per nm² at 2.73–3.09 Å", "structure": {"cell_A": [[0.0, 5.683, 0.0], [-7.943, 0.0, 0.0], [0.0, 0.0, 53.76]], "symbols": "O Ba Ti O O O Ba Ti O O O Ba Ti O O O Ba Ti O O O Ba Ti O O O Ba Ti O O O Ba Ti O O O Ba Ti O O O Ba Ti O O O Ba Ti O O O Ba Ti O O O Ba Ti O O O Ba Ti O O O Ba Ti O O O Mg O Mg Mg Ge Ge O O O O O O Mg Mg O O Mg Mg Ge Ge O O O O O O Mg Mg O O Mg Mg Ge Ge O O O O O O Mg Mg O O Mg Mg Ge Ge O O O O O O Mg Mg O O Mg Mg Ge Ge O O O O O O Mg Mg O O Mg Mg Ge Ge O O O O O O Mg Mg O O Mg Mg Ge Ge O O O O O Mg O", "substrate_atoms": 70, "positions_from_the_learned_potential_A": [[-1.99, 1.42, 6.64], [-3.97, 0.01, 7.7], [-1.98, 2.63, 7.88], [-3.98, 3.01, 7.8], [-1.99, 1.51, 9.3], [-1.99, 4.43, 9.18], [-3.97, 2.85, 10.68], [-1.98, 5.6, 10.63], [-3.97, 0.06, 10.63], [-1.99, 4.35, 12.05], [-1.99, 1.51, 12.09], [-3.97, 0.01, 13.49], [-1.99, 2.78, 13.49], [-3.97, 2.92, 13.49], [-1.99, 1.51, 14.88], [-1.99, 4.35, 14.93], [-3.97, 2.85, 16.32], [-1.99, 5.62, 16.32], [-3.97, 0.08, 16.32], [-1.99, 4.35, 17.71], [-1.99, 1.51, 17.76], [-3.97, 0.01, 19.15], [-1.99, 2.78, 19.15], [-3.97, 2.92, 19.15], [-1.98, 1.53, 20.54], [-1.98, 4.37, 20.61], [-3.95, 2.86, 21.98], [-2.09, 5.64, 22.03], [-3.96, 0.1, 21.99], [-2.02, 4.4, 23.4], [-1.96, 1.53, 23.4], [-4.02, 0.04, 25.02], [-2.1, 2.78, 24.91], [-3.96, 2.88, 24.77], [-1.97, 1.43, 26.17], [-5.96, 1.42, 6.64], [-7.94, 0.01, 7.7], [-5.95, 2.63, 7.88], [-0.0, 3.01, 7.8], [-5.96, 1.51, 9.3], [-5.96, 4.43, 9.18], [-7.94, 2.85, 10.68], [-5.95, 5.6, 10.63], [-0.0, 0.06, 10.63], [-5.96, 4.35, 12.05], [-5.96, 1.51, 12.09], [0.0, 0.01, 13.49], [-5.96, 2.78, 13.49], [0.0, 2.92, 13.49], [-5.96, 1.51, 14.88], [-5.96, 4.35, 14.93], [0.0, 2.85, 16.32], [-5.96, 5.62, 16.32], [0.0, 0.08, 16.32], [-5.96, 4.35, 17.71], [-5.96, 1.51, 17.76], [0.0, 0.01, 19.15], [-5.96, 2.78, 19.15], [0.0, 2.92, 19.15], [-5.95, 1.51, 20.56], [-5.94, 4.35, 20.62], [-0.04, 2.88, 21.98], [-5.99, 5.64, 21.96], [-7.88, 0.07, 22.0], [-5.91, 4.33, 23.43], [-5.93, 1.49, 23.46], [-0.07, 0.2, 24.66], [-5.93, 2.84, 24.73], [-7.86, 3.0, 24.78], [-6.16, 1.4, 26.23], [-5.95, 4.07, 47.12], [-7.81, 4.07, 47.1], [-1.74, 4.06, 47.01], [-2.13, 2.75, 45.67], [-2.13, 5.38, 45.67], [-7.08, 1.22, 45.26], [-5.01, 4.07, 45.69], [-4.05, 5.52, 45.58], [-0.01, 5.51, 45.68], [-4.05, 2.61, 45.58], [-0.01, 2.62, 45.69], [-2.01, 4.07, 44.1], [-1.93, 1.22, 44.21], [-3.97, 1.22, 44.2], [-0.04, 4.06, 44.13], [-6.01, 4.06, 44.12], [-5.97, 1.22, 43.99], [-5.95, 5.45, 42.62], [-5.95, 2.68, 42.62], [-2.99, 4.07, 42.64], [-1.07, 1.22, 42.65], [-0.04, 2.65, 42.66], [-3.96, 2.6, 42.63], [-0.04, 5.48, 42.66], [-3.96, 5.53, 42.63], [-6.0, 1.23, 41.17], [-5.96, 4.06, 41.17], [-0.02, 4.06, 41.15], [-3.99, 1.22, 41.15], [-1.99, 1.22, 41.14], [-2.03, 4.07, 41.14], [-2.01, 2.64, 39.67], [-2.01, 5.49, 39.67], [-6.95, 1.22, 39.67], [-5.01, 4.07, 39.67], [-4.01, 5.52, 39.67], [-0.01, 5.45, 39.67], [-4.02, 2.62, 39.67], [-7.94, 2.66, 39.67], [-2.03, 4.07, 38.2], [-1.99, 1.22, 38.2], [-4.0, 1.22, 38.19], [-0.02, 4.06, 38.19], [-5.96, 4.06, 38.17], [-6.0, 1.23, 38.17], [-5.98, 5.49, 36.7], [-5.98, 2.64, 36.7], [-2.98, 4.06, 36.7], [-1.04, 1.23, 36.7], [-0.03, 2.68, 36.7], [-3.98, 2.61, 36.7], [-0.05, 5.46, 36.7], [-3.97, 5.51, 36.7], [-6.0, 1.23, 35.24], [-5.96, 4.06, 35.24], [-0.02, 4.06, 35.22], [-3.99, 1.22, 35.22], [-1.99, 1.22, 35.21], [-2.03, 4.07, 35.2], [-2.01, 2.64, 33.74], [-2.01, 5.49, 33.74], [-6.95, 1.22, 33.74], [-5.01, 4.07, 33.74], [-4.01, 5.52, 33.74], [-0.01, 5.45, 33.74], [-4.02, 2.62, 33.74], [-7.94, 2.66, 33.74], [-2.03, 4.07, 32.27], [-1.99, 1.22, 32.27], [-4.0, 1.22, 32.25], [-0.02, 4.06, 32.26], [-5.96, 4.06, 32.24], [-6.0, 1.23, 32.24], [-5.98, 5.48, 30.78], [-5.97, 2.64, 30.76], [-2.99, 4.06, 30.77], [-1.05, 1.23, 30.77], [-0.04, 2.67, 30.8], [-3.97, 2.61, 30.77], [-0.04, 5.47, 30.78], [-3.98, 5.51, 30.77], [-5.98, 1.2, 29.31], [-5.99, 4.07, 29.31], [-0.06, 4.08, 29.34], [-3.99, 1.19, 29.23], [-1.99, 1.21, 29.28], [-2.03, 4.1, 29.29], [-2.08, 2.67, 27.84], [-2.0, 5.55, 27.71], [-6.9, 1.22, 27.82], [-4.95, 4.04, 27.88], [-3.99, 5.49, 27.76], [-7.91, 5.45, 27.73], [-4.02, 2.61, 27.86], [-0.05, 2.58, 27.98], [-1.82, 4.1, 26.3], [-7.79, 3.81, 26.58], [-5.88, 4.1, 26.34]], "relaxed_positions_A": [[-1.99, 1.42, 6.64], [-3.97, 0.01, 7.7], [-1.98, 2.63, 7.88], [-3.98, 3.01, 7.8], [-1.99, 1.51, 9.3], [-1.99, 4.43, 9.18], [-3.97, 2.85, 10.68], [-1.98, 5.6, 10.63], [-3.97, 0.06, 10.63], [-1.99, 4.35, 12.05], [-1.99, 1.51, 12.09], [-3.97, 0.01, 13.49], [-1.99, 2.78, 13.49], [-3.97, 2.92, 13.49], [-1.99, 1.51, 14.88], [-1.99, 4.35, 14.93], [-3.97, 2.85, 16.32], [-1.99, 5.62, 16.32], [-3.97, 0.08, 16.32], [-1.99, 4.35, 17.71], [-1.99, 1.51, 17.76], [-3.97, 0.01, 19.15], [-1.99, 2.78, 19.15], [-3.97, 2.92, 19.15], [-1.98, 1.53, 20.53], [-1.98, 4.37, 20.6], [-3.95, 2.86, 21.98], [-2.08, 5.64, 22.03], [-3.96, 0.09, 21.98], [-2.02, 4.4, 23.39], [-1.95, 1.52, 23.38], [-4.03, 0.04, 25.03], [-2.1, 2.78, 24.9], [-3.96, 2.87, 24.76], [-1.97, 1.43, 26.16], [-5.96, 1.42, 6.64], [-7.94, 0.01, 7.7], [-5.95, 2.63, 7.88], [-0.0, 3.01, 7.8], [-5.96, 1.51, 9.3], [-5.96, 4.43, 9.18], [-7.94, 2.85, 10.68], [-5.95, 5.6, 10.63], [-0.0, 0.06, 10.63], [-5.96, 4.35, 12.05], [-5.96, 1.51, 12.09], [0.0, 0.01, 13.49], [-5.96, 2.78, 13.49], [0.0, 2.92, 13.49], [-5.96, 1.51, 14.88], [-5.96, 4.35, 14.93], [0.0, 2.85, 16.32], [-5.96, 5.62, 16.32], [0.0, 0.08, 16.32], [-5.96, 4.35, 17.71], [-5.96, 1.51, 17.76], [0.0, 0.01, 19.15], [-5.96, 2.78, 19.15], [0.0, 2.92, 19.15], [-5.95, 1.51, 20.56], [-5.94, 4.35, 20.61], [-0.04, 2.88, 21.98], [-5.99, 5.63, 21.97], [-7.88, 0.07, 21.99], [-5.91, 4.34, 23.43], [-5.93, 1.48, 23.45], [-0.07, 0.19, 24.66], [-5.92, 2.83, 24.73], [-7.86, 3.0, 24.77], [-6.17, 1.4, 26.22], [-5.95, 4.06, 47.13], [-7.81, 4.06, 47.11], [-1.74, 4.06, 47.02], [-2.13, 2.75, 45.68], [-2.13, 5.38, 45.68], [-7.08, 1.22, 45.28], [-5.01, 4.06, 45.7], [-4.05, 5.51, 45.59], [-0.01, 5.51, 45.69], [-4.05, 2.61, 45.59], [-0.01, 2.61, 45.7], [-2.01, 4.06, 44.11], [-1.93, 1.22, 44.23], [-3.97, 1.22, 44.21], [-0.04, 4.06, 44.14], [-6.01, 4.06, 44.13], [-5.97, 1.22, 44.0], [-5.95, 5.45, 42.63], [-5.95, 2.67, 42.63], [-2.99, 4.06, 42.65], [-1.07, 1.22, 42.66], [-0.04, 2.65, 42.67], [-3.96, 2.6, 42.64], [-0.04, 5.47, 42.67], [-3.96, 5.52, 42.64], [-6.0, 1.22, 41.18], [-5.96, 4.06, 41.18], [-0.03, 4.06, 41.16], [-4.0, 1.22, 41.16], [-1.99, 1.22, 41.15], [-2.03, 4.06, 41.15], [-2.01, 2.64, 39.68], [-2.01, 5.48, 39.68], [-6.95, 1.21, 39.68], [-5.01, 4.07, 39.68], [-4.01, 5.51, 39.68], [-0.01, 5.45, 39.68], [-4.02, 2.62, 39.68], [-7.94, 2.66, 39.68], [-2.03, 4.06, 38.21], [-1.99, 1.22, 38.21], [-4.0, 1.22, 38.2], [-0.02, 4.06, 38.2], [-5.96, 4.06, 38.18], [-6.01, 1.22, 38.18], [-5.98, 5.48, 36.71], [-5.98, 2.64, 36.71], [-2.98, 4.05, 36.71], [-1.04, 1.22, 36.72], [-0.04, 2.67, 36.71], [-3.99, 2.61, 36.71], [-0.05, 5.46, 36.71], [-3.97, 5.5, 36.71], [-6.0, 1.22, 35.25], [-5.96, 4.06, 35.25], [-0.03, 4.06, 35.23], [-4.0, 1.22, 35.23], [-1.99, 1.22, 35.22], [-2.03, 4.06, 35.22], [-2.01, 2.64, 33.75], [-2.01, 5.48, 33.75], [-6.95, 1.21, 33.75], [-5.01, 4.07, 33.75], [-4.01, 5.51, 33.75], [-0.01, 5.45, 33.75], [-4.02, 2.62, 33.75], [-7.94, 2.66, 33.75], [-2.03, 4.06, 32.28], [-1.99, 1.22, 32.28], [-4.0, 1.22, 32.27], [-0.02, 4.06, 32.27], [-5.96, 4.06, 32.25], [-6.01, 1.22, 32.25], [-5.98, 5.48, 30.8], [-5.98, 2.63, 30.78], [-2.99, 4.06, 30.78], [-1.05, 1.22, 30.78], [-0.04, 2.67, 30.8], [-3.97, 2.6, 30.77], [-0.04, 5.46, 30.78], [-3.98, 5.51, 30.77], [-5.98, 1.19, 29.31], [-5.99, 4.07, 29.31], [-0.06, 4.07, 29.35], [-3.99, 1.19, 29.23], [-1.98, 1.2, 29.28], [-2.04, 4.09, 29.28], [-2.08, 2.66, 27.84], [-2.0, 5.54, 27.73], [-6.9, 1.21, 27.82], [-4.95, 4.04, 27.88], [-3.99, 5.49, 27.75], [-7.91, 5.45, 27.72], [-4.02, 2.6, 27.86], [-0.05, 2.58, 27.97], [-1.83, 4.1, 26.29], [-7.8, 3.81, 26.57], [-5.88, 4.1, 26.33]], "largest_force_eV_per_A": 0.047}, "notes_on_the_results": {"warnings": ["BaTiO₃'s bare levels, and so the dipole, are those of its partly filled plane, and may be far from a real surface's. So may the line-up, where the crystals hardly bond.", "Alone, the slab of Mg₂GeO₄ has states deep in its gap, as a face that isn't fully reconstructed does. Its bare levels, the dipole and the work may therefore be far from a real surface's, and so may the line-up where the crystals hardly bond.", "Alone, the slab of Mg₂GeO₄ has rearranged, moving an atom of O by 1.4 Å. Its bare levels are that slab's, and the work is measured against it.", "The joined cell is the search's own, and wasn't started again from the lower bare film, so it may not be the lowest. A lower one would have a higher work, and could have another line-up and dipole.", "The comparison with measurements had each search's own bare slabs and joined cell, so it doesn't test a work that is found this way."]}, "run_times": ["structure search with the learned potential PET-MAD and D3 (168 atoms): 913 s on 16 vCPUs (AMD EPYC).", "r²SCAN+rVV10 potentials and edges of a bulk crystal in our DFT code, 2 runs (5 to 14 atoms): 4 to 17 s each on 16 vCPUs (AMD EPYC, Intel Xeon).", "HSE06 band edges of a bulk crystal in our DFT code, 2 runs (5 to 14 atoms): 12 to 19 s each on 16 vCPUs (AMD EPYC, Intel Xeon).", "r²SCAN+rVV10 relaxation of a slab in our DFT code, 3 runs (70 to 168 atoms): 76 to 421 s each on 16 vCPUs (AMD EPYC, Intel Xeon).", "r²SCAN+rVV10 single point of a slab in our DFT code, 3 runs (70 to 168 atoms): 41 to 216 s each on 16 vCPUs (AMD EPYC).", "r²SCAN+rVV10 relaxation of the film that starts from the table's slab in our DFT code (98 atoms): 112 s on 16 vCPUs (Intel Xeon).", "r²SCAN+rVV10 single point of the film that starts from the table's slab in our DFT code (98 atoms): 74 s on 16 vCPUs (Intel Xeon).", "HSE06 band edges of BaTiO₃, at listed points and over the zone, in our DFT code (5 atoms): 12 s on 16 vCPUs (Intel Xeon).", "HSE06 band edges of Mg₂GeO₄, at listed points and over the zone, in our DFT code (14 atoms): 14 s on 16 vCPUs (AMD EPYC)."]}